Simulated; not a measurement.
{"formula": "Mg3MnSe4", "space_group": "Pmn2_1", "property": "altermagnetism and spin splitting", "method": {"name": "r²SCAN+rVV10", "program": "dft", "known_error": "Its classing of a given order agreed with a second analysis for all 137 antiferromagnets in our tests, so it is as sure as the calculated order and structure."}, "notes": ["In the calculated order, spins are opposed in half of the Mn–Mn pairs at 5.91 Å and in all at 6.78 Å. The real crystal's pattern can be another.", "The remaining notes are on the crystal's structure and ground state.", "Without a U, the gap in r²SCAN+rVV10 of a compound with moments on an open d shell can be several times too narrow.", "r²SCAN+rVV10 can choose the wrong magnetic order, or give one to a crystal that really has none."], "values": {"is_altermagnet": false, "largest_spin_moment_within_a_sphere_μB": 4.32, "best_other_order_less_best_altermagnet_meV_per_magnetic_atom": -1.9}, "structure": {"cell": {"a": 8.386, "b": 7.261, "c": 6.782}, "sites": [["Mg", "2a", 0, 0.1652, 0], ["Mg", "4b", 0.2504, 0.6671, -0.0004], ["Mn", "2a", 0, 0.8327, 0.4993], ["Se", "2a", 0, 0.1633, 0.6207], ["Se", "2a", 0, 0.8322, 0.1249], ["Se", "4b", 0.2483, 0.6678, 0.6204]], "relaxed_in": "r²SCAN+rVV10", "starting_structure": "a guess, made by putting other elements into another crystal's structure, and relaxing or resizing it with learned potentials"}, "ground_state": {"method": "r²SCAN+rVV10", "program": "dft", "energy_above_hull_meV_per_atom": 29, "magnetic_order": "antiferromagnetic"}, "notes_on_the_results": {"notes": ["It isn't an altermagnet, since a translation takes one spin's atoms to the other's, which makes the two spins' bands the same at every k-point. Of the orders that were searched, the best altermagnet lies 1.9 meV per Mn higher. That compares the best order of each sort on the structure and k-points of the search's rougher runs, and so leaves out what each gains by relaxing."]}}